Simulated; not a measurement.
{"reaction": "SiH2Br2 + BH3 → SiH3Br + BH2Br", "what": "Exchange of ligands in the gas: Br on Si changes places with H on the B of BH3.", "about": "One reaction of two uncharged molecules in the gas. The first is a precursor for atomic layer or chemical vapour deposition, a fragment of one or the product of its earlier exchanges, and the other a co-reactant, etchant, by-product or radical that it may meet. Such reactions run where doses overlap, and are only analogues of those on a surface. The reaction was listed by rule, so the same pair may react faster in another way, and its molecules may never have been made. Each is taken as a monomer, though some, such as BH3 and many of Al's, dimerise. Formulas show which atoms are joined, and no multiple bonds.", "method": {"program": "PySCF 2.15.1, in Gaussian basis sets with density fitting. Elements beyond Kr have scalar-relativistic core potentials, and lighter ones no relativity.", "search": "The learned potential OrbMol-v2 searched each molecule's shapes, conformers and spins. It sought the path from random guesses with the bonds half made, and by drawing the free molecules together, and followed each saddle down on both sides. Isomers of one complex are taken to interconvert freely.", "structures": "The lowest few forms of each molecule and the lowest path's saddles were relaxed in ωB97X-D3(BJ), in def2-TZVP with def2-SVP on C and H. So were that path's intermediates, and the reactants' complex and the deepest one where the potential binds them by over 34 kJ/mol, in one whole spin. That functional also gave the harmonic vibrations (by finite differences), the dipoles, the Mayer bond orders and the Hirshfeld charges, whose free atoms are spherical, spin-restricted Hartree–Fock ones.", "energies": "Single points on those structures in def2-TZVPD, with no counterpoise correction. ωB97M-V is the main method, and each molecule has the spin that is lowest in it. Open shells are unrestricted, and so is a singlet saddle, pair's complex or molecule with a partly filled d shell, where ωB97X-D3(BJ) finds that lower. Those states were tested for stability only in that functional, from which the others start. The d⁰ molecules of Cr, Ru and Os were tested too, unless a doubt says otherwise, but are taken as open shells only where all four functionals prefer that by 8 kJ/mol or more, since exact exchange favours it. Other singlet molecules are restricted and untested. r²SCAN has no exact exchange, and usually puts barriers too low. Spin–orbit coupling is left out, but for the levels of free O, OH and halogen atoms, which are from separate first-order PBE0 runs in our DFT code.", "CCSD(T)": "On restricted Hartree–Fock orbitals with a frozen core, in def2-TZVPP, plus MP2's change on going to def2-QZVPP. It isn't extrapolated to a complete basis. Transition metals' outer s and p shells, and the d shells of Ga to Br and In to I, are correlated in these valence bases with no counterpoise correction, which overbinds their saddles and complexes (by up to 26 kJ/mol, or 39%, in a few tests in MP2).", "thermal_terms": "Ideal gases at 1 bar, of rigid rotors with unscaled harmonic vibrations, each in one conformer. The entropy of modes under about 100 cm⁻¹ is damped by Grimme's formula. All the methods share these terms.", "rates": "Transition-state theory from the free reactants over each saddle, with Eckart's tunnelling. That is in series with their meeting, as hard spheres 5 Å across, and with the products' parting, by detailed balance with such a meeting (or for a single product, with its falling apart at kT/h). They're forward rates, in the limit of high pressure, with any complex in a steady state. An error of 10 kJ/mol changes one eightfold at 300 °C. The shared entropies' error can be tenfold too, and isn't in the spread."}, "known_errors": ["Against measurements on small molecules, ωB97M-V missed three of our five marks. Its reaction enthalpies are off by 7 kJ/mol on average (8%) in 27 cases with no transition metal, which passed, and by 20 (24%) in 14 with one, which missed. Its 16 rates of abstraction are off threefold on average, which passed. Its 12 other rates are off twentyfold, and their changes between like cases by 106%, which missed. The worst are its only two of transition metals: Ti(NMe2)4 with NH3 is ten million times too slow, for no known reason, and Fe(CO)4 with H2, which changes spin, 20,000 times too fast. Its 20 activation energies are off by 7 kJ/mol (42%), which missed. In that order CCSD(T), which lacks that Ti case, is off by 6%, 16%, elevenfold, eightfold and 21%. Four more cases have no calculated rate. Nearly all the rates are of silanes and germanes, and none is of Mo, W, Ru, Rh or Ir, nor of an exchange between centres, a silylation, an addition to an oxo or a transfer of O.", "In 47 random cases with a rate, most of them small, a separate search from other random starts gave one over ten times higher in 1 (2%), by 300,000 times, and over ten times lower in 2.", "DFT refines only the potential's lowest saddle for a stage, unless that fails. "], "molecules": {"SiH2Br2": {"spin": "singlet", "reacting_bonds": ["Si–Br 2.20 Å, order 1.18"], "charges_e": ["Si +0.30"], "dipole_D": 1.16, "symmetry_number": 2}, "BH3": {"spin": "singlet", "reacting_bonds": ["B–H 1.20 Å, order 0.98"], "charges_e": ["B +0.18"], "dipole_D": 0.0, "symmetry_number": 6}, "SiH3Br": {"spin": "singlet", "reacting_bonds": ["Si–H 1.48 Å, order 0.95"], "charges_e": ["Si +0.31"], "dipole_D": 1.37, "symmetry_number": 3}, "BH2Br": {"spin": "singlet", "reacting_bonds": ["B–Br 1.89 Å, order 1.34"], "charges_e": ["B +0.15"], "dipole_D": 0.66, "symmetry_number": 2}}, "reaction_enthalpy_at_298_K_kJ_mol": {"ωB97M-V": -0.9, "PW6B95-D3(BJ)": -3.8, "PBE0-D3(BJ)": -4.3, "r²SCAN-D4": -4.7, "CCSD(T)": -3.6, "range": "3.8 kJ/mol, of values near zero", "signs": "too near zero to tell"}, "of_which_zero_point_kJ_mol": 1.9, "reaction_entropy_at_298_K_J_mol_K": 10.4, "ωB97M-V_reaction_free_energy_at_1_bar_kJ_mol": {"100 °C": -4.9, "200 °C": -5.9, "300 °C": -6.9, "400 °C": -7.9}, "paths": [{"whole_spin": "singlet", "tries": 192, "path": "The lowest found. A lower one may exist.", "stages": [{"saddle_between": "the reactants' complex and the products' complex, by descents in DFT", "imaginary_mode_cm-1": "183i", "enthalpy_over_the_free_reactants_at_298_K_kJ_mol": {"ωB97M-V": 40.2, "PW6B95-D3(BJ)": 24.4, "PBE0-D3(BJ)": 17.8, "r²SCAN-D4": 23.4, "CCSD(T)": 47.7, "range": "29.9 kJ/mol, 97% of their mean size", "signs": "agree"}, "of_which_zero_point_kJ_mol": 14.2, "entropy_at_298_K_J_mol_K": -150.0, "parting": ["Si–Br 2.46 Å, order 0.66", "B–H 1.25 Å, order 0.61"], "forming": ["Si–H 1.80 Å, order 0.33", "B–Br 2.10 Å, order 0.78"], "other_bonds_between_the_two": ["Si–B 2.28 Å, order 0.30"], "charge_on_the_first_reactants_atoms_e": 0.12, "structure_Å": "Br 0.00 0.00 0.00; Si 2.23 -0.13 1.04; H 3.32 -1.06 1.37; H 1.93 0.83 2.11; Br 3.20 0.92 -0.68; B 0.65 -1.78 0.90; H -0.27 -2.41 1.29; H 1.20 -1.31 1.93; H 1.43 -2.28 0.13"}]}], "rates": {"°C": [100, 200, 300, 400], "log10_rate_constant_cm3_per_molecule_and_s": {"ωB97M-V": [-19.9, -18.5, -17.6, -16.9], "PW6B95-D3(BJ)": [-17.7, -16.8, -16.1, -15.7], "PBE0-D3(BJ)": [-16.7, -16.0, -15.5, -15.2], "r²SCAN-D4": [-17.5, -16.6, -16.0, -15.6], "CCSD(T)": [-20.9, -19.3, -18.3, -17.5], "range": [4.2, 3.3, 2.8, 2.3]}, "ωB97M-V_log10_chance_per_collision": [-10.7, -9.3, -8.5, -7.8], "ωB97M-V_limited_at_300_°C_by": "a saddle", "ωB97M-V_tunnelling_factor_at_the_highest_saddle": [1.0, 1.0, 1.0, 1.0]}, "run_times": ["search over shapes, conformers and spins, with the learned potential OrbMol-v2, 4 runs (4 to 5 atoms): 11 to 15 s each on 4 vCPUs (AMD EPYC, Intel Xeon).", "ωB97X-D3(BJ) relaxations and vibrations, and single points in four functionals, in PySCF, 4 runs (4 to 5 atoms): 14 to 232 s each on 4 vCPUs (AMD EPYC, Intel Xeon).", "search for a reaction's path, with the learned potential OrbMol-v2, 2 runs (9 atoms): 157 to 265 s each on 16 vCPUs (AMD EPYC).", "ωB97X-D3(BJ) saddle search and vibrations, and single points in four functionals, in PySCF (9 atoms): 764 s on 8 vCPUs (AMD EPYC).", "CCSD(T) in a triple-zeta basis, and MP2 in that and a quadruple-zeta one, in PySCF, 2 runs (5 to 9 atoms): 115 to 383 s each on 8 vCPUs (AMD EPYC).", "CCSD(T) in a triple-zeta basis, and MP2 in that and a quadruple-zeta one, in PySCF, 3 runs (4 to 5 atoms): 5 to 48 s each on 4 vCPUs (AMD EPYC)."]}